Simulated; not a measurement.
{"material": "P6₃/mmc C(0001) on P6₃/mmc MoTe₂(0001)", "family": "metals on semiconductors and insulators", "design": {"substrate": "MoTe2", "film": "C P6_3/mmc", "fit": 1}, "method": "One abrupt interface between two stoichiometric slabs in vacuum, at 0 K, with the film strained to the substrate. Indices are on the axes of each space group's standard setting. Each crystal was relaxed beforehand in r²SCAN+rVV10 in VASP. The learned potential PET-MAD ranked its faces and endings, and with D3 chose the arrangement, and but for magnetic metals and some other magnets set the film's thinning and inner displacements and each slab's far face, which DFT holds as they are. r²SCAN+rVV10 in our DFT code (PAW, 480 eV, dipole correction) relaxed up to 6 Å on each side of the interface, and the same atoms of each slab alone, for up to three pairs of endings. The values are those of the pair with the highest work of separation less the cost of its two cuts, which is the potential's less what the bare slabs gain in DFT. Band edges are those of the unstrained bulk crystals in HSE06, plus any spin–orbit shift from r²SCAN in VASP, lined up by the atoms' potentials in each slab's middle, and followed to the interface along any field there.", "check_against_measurements": {"summary": "The barriers were compared with published measurements on 249 pairs, whatever face was measured and with a pair's two barriers related by its measured gap, and were 0.45 eV off for electrons and 0.53 for holes (root mean square), with the largest misses on wide gaps. Their differences between two substrates under one metal beat predicting none, though for electrons only narrowly without the gaps of over 5 eV, but those between two metals on one substrate didn't: they were 0.44 eV off against 0.38, though 70% of those measured at 0.2 eV or more had the right sign. The works were compared with those of 62 pairs, mostly from liquid drops on ceramics or glass and then raised by 28% (the median by which the solid metals' calculated surface energies exceed their liquids' measured surface tensions), and were 0.76 J/m² too high on average, most of all on nitrides, SiC and diamond, and their differences were worse than predicting none (1.04 against 0.54 J/m²). The dipole is unchecked. Where two metals' barriers were calculated to differ by 0.65 eV or more, the measured difference was typically a third of that, so a ranking of metals is the calculation's, and may not hold in real contacts. The 25 electron barriers that were calculated at 0.6 eV or less, with 1.5 eV or more for holes, were 0.5 eV too low on average. About a fifth of the library was added after this comparison: most of its magnets, ordered alloys and semimetals, every crystal of over 24 atoms, and those with Pr, Nd or a noble gas. Eleven electron barriers with those metals, seven of them Cr's, were then 0.77 eV off, or 0.43 without Cr on BN, which was 2.2 eV too low. Three more were stopped unfinished.", "properties": {"electron barrier": {"bar": "missed, with an error in a change of substrate of 0.63 eV, against a bar of 0.40 and 1.31 for predicting no change", "least_change_taken_as_resolved": "0.65 eV"}, "hole barrier": {"bar": "missed, with an error in a change of substrate of 0.80 eV, against a bar of 0.40 and 1.71 for predicting no change", "least_change_taken_as_resolved": "0.8 eV"}}, "failed": {"a barrier's change between two metals on one substrate": "an error of 0.44 eV, against a bar of 0.40 and 0.38 for predicting no change", "work of separation": "an error in a change of 1.04 J/m², against a bar of 0.45 and 0.54 for predicting no change"}}, "known_limit": "Against measurements of liquid metals on crystals with a gap, this method's works of separation did worse than predicting no change. They are those of ideal, clean faces, and can be many times the measured ones, above all on diamond, SiC and nitrides.", "warnings": ["Nothing tests how far the two crystals would react in time, or whether this interface could be grown. Other faces, endings or oxygen contents can give very different values."], "caution": "Some of these results are doubtful; see the notes after them.", "substrate": {"formula": "MoTe2", "space_group": "P6_3/mmc", "lattice_lengths_A": [3.546, 3.546, 14.239], "face": "(0001)", "cells_in_the_ending": 1, "outer_planes_before_relaxing": "Te, Mo at 1.8 Å", "on_the_relaxed_bare_face": "each element's outermost atom lies at a depth of 0.0 Å for Te and 1.8 Å for Mo", "hse06_gap_eV": 1.21, "r2scan_rvv10_gap_without_spin_orbit_coupling_eV": 0.9, "spin_orbit_coupling_included": true, "bare_ionisation_energy_eV": 5.14, "bare_electron_affinity_eV": 3.93}, "film": {"formula": "C", "space_group": "P6_3/mmc", "lattice_lengths_A": [2.456, 2.456, 6.64], "face": "(0001)", "cells_in_the_ending": 1, "outer_planes_before_relaxing": "C₂, C₂ at 3.3 Å", "note": "The lattice lengths are the unstrained crystal's, and the bare levels the strained film's.", "bare_work_function_eV": 4.24}, "fit": "19 cells of C(0001) on 9 of MoTe₂(0001), with [7-810] along [11-20], in 98.0 Å² and 260 atoms; the film is strained by −0.6% and −0.6% in the plane and +0.3% along its normal", "values": {"electron_barrier_eV": 0.63, "hole_barrier_eV": 0.58, "work_of_separation_J_per_m2": 0.34, "shortest_distance_across_A": 3.67, "interface_dipole_eV": -0.32}, "standard_errors": {"electron_barrier_eV": 0.15, "hole_barrier_eV": 0.15, "interface_dipole_eV": 0.15}, "definitions": {"electron_barrier_eV": "The substrate's conduction edge less the Fermi level.", "hole_barrier_eV": "The Fermi level less the substrate's valence edge.", "work_of_separation_J_per_m2": "The energy to part the interface into two relaxed slabs, with the film still strained.", "shortest_distance_across_A": "The shortest distance between an atom of the substrate and one of the film.", "interface_dipole_eV": "How far joining raises the film's levels against the substrate's, from where a common vacuum level puts them.", "standard_errors": "Rough allowances for tied endings, a field in a slab, charge in r²SCAN's bands or a semimetal's gap on the k-mesh. They aren't statistical, and leave out the method's own error."}, "search": ["the learned potential PET-MAD, with D3's dispersion, relaxed 32 placings, and has a work of separation of 0.31 J/m² for this one", "MoTe₂ ends, before relaxing and in one cell of its face, in Te, Mo at 1.8 Å", "C ends, before relaxing and in one cell of its face, in C₂, C₂ at 3.3 Å"], "other_endings": [], "bonding": "shortest distance across 3.67 Å (C–Te, the film's atom first); contacts within 1.17 times their covalent radii and 0.7 Å of both atoms' shortest: none", "structure": {"cell_A": [[10.637, 0.0, 0.0], [-5.319, 9.212, 0.0], [0.0, 0.0, 51.84]], "symbols": "Te Mo Te Te Mo Te Te Mo Te Te Mo Te Te Mo Te Te Mo Te Te Mo Te Te Mo Te Te Mo Te Te Mo Te Te Mo Te Te Mo Te Te Mo Te Te Mo Te Te Mo Te Te Mo Te Te Mo Te Te Mo Te Te Mo Te Te Mo Te Te Mo Te Te Mo Te Te Mo Te Te Mo Te Te Mo Te Te Mo Te Te Mo Te Te Mo Te Te Mo Te Te Mo Te Te Mo Te Te Mo Te Te Mo Te Te Mo Te Te Mo Te Te Mo Te C C C C C C C C C C C C C C C C C C C C C C C C C C C C C C C C C C C C C C C C C C C C C C C C C C C C C C C C C C C C C C C C C C C C C C C C C C C C C C C C C C C C C C C C C C C C C C C C C C C C C C C C C C C C C C C C C C C C C C C C C C C C C C C C C C C C C C C C C C C C C C C C C C C C C C C C", "substrate_atoms": 108, "positions_from_the_learned_potential_A": [[1.77, 1.02, 6.54], [-0.01, 2.05, 8.33], [1.77, 1.02, 10.12], [0.0, 2.05, 13.6], [1.77, 1.02, 15.4], [0.0, 2.05, 17.19], [1.77, 1.02, 20.72], [0.0, 2.05, 22.52], [1.77, 1.02, 24.31], [0.02, 2.04, 27.8], [1.79, 1.02, 29.6], [0.01, 2.04, 31.39], [-0.0, 4.09, 6.54], [-1.78, 5.12, 8.33], [-0.01, 4.09, 10.12], [-1.77, 5.12, 13.6], [0.0, 4.09, 15.4], [-1.77, 5.12, 17.19], [0.0, 4.09, 20.72], [-1.77, 5.12, 22.52], [0.0, 4.09, 24.31], [-1.76, 5.11, 27.8], [0.01, 4.09, 29.59], [-1.76, 5.11, 31.38], [-1.78, 7.17, 6.54], [-3.55, 8.19, 8.33], [-1.78, 7.16, 10.12], [-3.55, 8.19, 13.6], [-1.77, 7.17, 15.4], [-3.55, 8.19, 17.19], [-1.77, 7.17, 20.72], [-3.55, 8.19, 22.52], [-1.77, 7.17, 24.31], [-3.53, 8.19, 27.8], [-1.76, 7.16, 29.59], [-3.53, 8.18, 31.39], [5.31, 1.02, 6.54], [3.54, 2.05, 8.33], [5.31, 1.02, 10.12], [3.55, 2.05, 13.6], [5.32, 1.02, 15.4], [3.55, 2.05, 17.19], [5.32, 1.02, 20.72], [3.55, 2.05, 22.52], [5.32, 1.02, 24.31], [3.56, 2.04, 27.8], [5.33, 1.02, 29.6], [3.56, 2.05, 31.4], [3.54, 4.09, 6.54], [1.77, 5.12, 8.33], [3.54, 4.09, 10.12], [1.77, 5.12, 13.6], [3.55, 4.09, 15.4], [1.77, 5.12, 17.19], [3.55, 4.09, 20.72], [1.77, 5.12, 22.52], [3.55, 4.09, 24.31], [1.79, 5.11, 27.8], [3.56, 4.09, 29.6], [1.78, 5.12, 31.38], [1.77, 7.17, 6.54], [-0.01, 8.19, 8.33], [1.77, 7.16, 10.12], [0.0, 8.19, 13.6], [1.77, 7.17, 15.4], [0.0, 8.19, 17.19], [1.77, 7.17, 20.72], [0.0, 8.19, 22.52], [1.77, 7.17, 24.31], [0.02, 8.19, 27.8], [1.79, 7.16, 29.59], [0.02, 8.18, 31.39], [8.86, 1.02, 6.54], [7.08, 2.05, 8.33], [8.86, 1.02, 10.12], [7.09, 2.05, 13.6], [8.86, 1.02, 15.4], [7.09, 2.05, 17.19], [8.86, 1.02, 20.72], [7.09, 2.05, 22.52], [8.86, 1.02, 24.31], [7.1, 2.04, 27.8], [8.88, 1.02, 29.59], [7.11, 2.05, 31.38], [7.09, 4.09, 6.54], [5.31, 5.12, 8.33], [7.09, 4.09, 10.12], [5.32, 5.12, 13.6], [7.09, 4.09, 15.4], [5.32, 5.12, 17.19], [7.09, 4.09, 20.72], [5.32, 5.12, 22.52], [7.09, 4.09, 24.31], [5.33, 5.11, 27.8], [7.1, 4.09, 29.59], [5.33, 5.12, 31.38], [5.31, 7.17, 6.54], [3.54, 8.19, 8.33], [5.31, 7.16, 10.12], [3.55, 8.19, 13.6], [5.32, 7.17, 15.4], [3.55, 8.19, 17.19], [5.32, 7.17, 20.72], [3.55, 8.19, 22.52], [5.32, 7.17, 24.31], [3.56, 8.18, 27.8], [5.33, 7.16, 29.59], [3.56, 8.18, 31.38], [-0.03, 9.0, 45.3], [-1.43, 8.84, 45.3], [-0.03, 9.04, 41.79], [4.45, 0.96, 41.79], [-0.04, 9.03, 38.31], [-1.45, 8.87, 38.31], [-0.1, 9.02, 34.88], [4.38, 0.94, 34.87], [6.97, 3.67, 45.3], [5.57, 3.51, 45.3], [6.97, 3.71, 41.79], [6.13, 4.84, 41.79], [6.95, 3.7, 38.31], [5.55, 3.54, 38.31], [6.9, 3.69, 34.87], [6.07, 4.82, 34.88], [5.01, 2.21, 45.3], [3.61, 2.05, 45.3], [5.01, 2.25, 41.79], [4.17, 3.38, 41.79], [4.99, 2.24, 38.31], [3.59, 2.08, 38.32], [4.94, 2.24, 34.87], [4.11, 3.36, 34.87], [3.05, 0.76, 45.3], [1.65, 0.6, 45.3], [3.05, 0.8, 41.79], [2.21, 1.93, 41.79], [3.03, 0.79, 38.31], [1.63, 0.63, 38.31], [2.99, 0.78, 34.87], [2.15, 1.91, 34.88], [-1.99, 7.55, 45.3], [-3.39, 7.39, 45.3], [-1.99, 7.58, 41.79], [-2.83, 8.72, 41.79], [-2.01, 7.58, 38.31], [-3.41, 7.42, 38.31], [-2.05, 7.57, 34.87], [-2.89, 8.7, 34.88], [6.69, 6.09, 45.3], [5.29, 5.93, 45.3], [6.69, 6.13, 41.79], [5.85, 7.26, 41.79], [6.67, 6.13, 38.31], [5.27, 5.96, 38.31], [6.63, 6.11, 34.86], [5.79, 7.24, 34.86], [4.73, 4.64, 45.3], [3.33, 4.48, 45.3], [4.73, 4.68, 41.79], [3.89, 5.81, 41.79], [4.71, 4.66, 38.31], [3.31, 4.51, 38.31], [4.67, 4.66, 34.87], [3.83, 5.79, 34.87], [2.77, 3.18, 45.3], [1.37, 3.02, 45.3], [2.77, 3.22, 41.79], [1.93, 4.35, 41.79], [2.75, 3.21, 38.31], [1.35, 3.06, 38.31], [2.71, 3.2, 34.87], [1.87, 4.34, 34.87], [0.81, 1.73, 45.3], [-0.59, 1.57, 45.3], [0.81, 1.77, 41.79], [-0.03, 2.9, 41.79], [0.79, 1.76, 38.31], [-0.61, 1.6, 38.31], [0.75, 1.75, 34.88], [-0.09, 2.88, 34.88], [9.49, 0.27, 45.3], [8.09, 0.11, 45.3], [9.49, 0.31, 41.79], [8.65, 1.44, 41.79], [9.47, 0.3, 38.31], [8.07, 0.14, 38.32], [9.43, 0.3, 34.87], [8.58, 1.42, 34.86], [-4.23, 8.52, 45.3], [5.01, 8.36, 45.3], [-4.22, 8.55, 41.79], [0.25, 0.47, 41.79], [-4.25, 8.55, 38.31], [4.99, 8.38, 38.31], [-4.29, 8.54, 34.87], [0.19, 0.46, 34.87], [4.45, 7.06, 45.3], [3.05, 6.9, 45.3], [4.45, 7.1, 41.79], [3.61, 8.23, 41.79], [4.43, 7.09, 38.31], [3.03, 6.93, 38.31], [4.39, 7.08, 34.87], [3.55, 8.21, 34.88], [2.49, 5.61, 45.3], [1.09, 5.45, 45.3], [2.49, 5.65, 41.79], [1.65, 6.78, 41.79], [2.47, 5.64, 38.31], [1.07, 5.48, 38.32], [2.43, 5.63, 34.87], [1.59, 6.76, 34.87], [0.53, 4.15, 45.3], [-0.87, 3.99, 45.3], [0.53, 4.19, 41.79], [-0.31, 5.32, 41.79], [0.51, 4.18, 38.31], [-0.89, 4.02, 38.31], [0.47, 4.18, 34.87], [-0.37, 5.31, 34.87], [-1.43, 2.7, 45.3], [7.81, 2.54, 45.3], [-1.43, 2.74, 41.79], [8.37, 3.87, 41.79], [-1.45, 2.73, 38.31], [7.79, 2.56, 38.31], [-1.49, 2.72, 34.87], [8.3, 3.85, 34.87], [7.25, 1.24, 45.3], [5.85, 1.08, 45.3], [7.25, 1.28, 41.79], [6.41, 2.41, 41.79], [7.23, 1.27, 38.31], [5.83, 1.11, 38.32], [7.18, 1.26, 34.88], [6.35, 2.39, 34.87], [2.21, 8.03, 45.3], [0.81, 7.87, 45.3], [2.21, 8.07, 41.79], [1.37, 9.2, 41.79], [2.2, 8.06, 38.31], [0.8, 7.9, 38.31], [2.15, 8.05, 34.88], [1.31, 9.18, 34.87], [0.25, 6.58, 45.3], [-1.15, 6.42, 45.3], [0.25, 6.61, 41.79], [-0.59, 7.75, 41.79], [0.24, 6.61, 38.31], [-1.17, 6.45, 38.31], [0.19, 6.6, 34.87], [-0.65, 7.73, 34.88], [-1.71, 5.12, 45.3], [7.53, 4.96, 45.3], [-1.71, 5.16, 41.79], [-2.55, 6.29, 41.79], [-1.73, 5.16, 38.31], [7.51, 4.99, 38.31], [-1.77, 5.15, 34.88], [-2.61, 6.27, 34.87]], "relaxed_positions_A": [[1.77, 1.02, 6.54], [-0.01, 2.05, 8.33], [1.77, 1.02, 10.12], [0.0, 2.05, 13.6], [1.77, 1.02, 15.4], [0.0, 2.05, 17.19], [1.77, 1.02, 20.72], [0.0, 2.05, 22.52], [1.77, 1.02, 24.31], [-0.0, 2.04, 27.79], [1.77, 1.02, 29.59], [-0.0, 2.04, 31.37], [-0.0, 4.09, 6.54], [-1.78, 5.12, 8.33], [-0.01, 4.09, 10.12], [-1.77, 5.12, 13.6], [0.0, 4.09, 15.4], [-1.77, 5.12, 17.19], [0.0, 4.09, 20.72], [-1.77, 5.12, 22.52], [0.0, 4.09, 24.31], [-1.78, 5.12, 27.79], [-0.0, 4.09, 29.58], [-1.77, 5.12, 31.37], [-1.78, 7.17, 6.54], [-3.55, 8.19, 8.33], [-1.78, 7.16, 10.12], [-3.55, 8.19, 13.6], [-1.77, 7.17, 15.4], [-3.55, 8.19, 17.19], [-1.77, 7.17, 20.72], [-3.55, 8.19, 22.52], [-1.77, 7.17, 24.31], [-3.55, 8.19, 27.79], [-1.77, 7.16, 29.58], [-3.55, 8.18, 31.37], [5.31, 1.02, 6.54], [3.54, 2.05, 8.33], [5.31, 1.02, 10.12], [3.55, 2.05, 13.6], [5.32, 1.02, 15.4], [3.55, 2.05, 17.19], [5.32, 1.02, 20.72], [3.55, 2.05, 22.52], [5.32, 1.02, 24.31], [3.54, 2.05, 27.79], [5.32, 1.02, 29.58], [3.54, 2.05, 31.38], [3.54, 4.09, 6.54], [1.77, 5.12, 8.33], [3.54, 4.09, 10.12], [1.77, 5.12, 13.6], [3.55, 4.09, 15.4], [1.77, 5.12, 17.19], [3.55, 4.09, 20.72], [1.77, 5.12, 22.52], [3.55, 4.09, 24.31], [1.77, 5.12, 27.79], [3.54, 4.09, 29.58], [1.77, 5.12, 31.37], [1.77, 7.17, 6.54], [-0.01, 8.19, 8.33], [1.77, 7.16, 10.12], [0.0, 8.19, 13.6], [1.77, 7.17, 15.4], [0.0, 8.19, 17.19], [1.77, 7.17, 20.72], [0.0, 8.19, 22.52], [1.77, 7.17, 24.31], [-0.0, 8.19, 27.79], [1.77, 7.16, 29.58], [0.0, 8.19, 31.37], [8.86, 1.02, 6.54], [7.08, 2.05, 8.33], [8.86, 1.02, 10.12], [7.09, 2.05, 13.6], [8.86, 1.02, 15.4], [7.09, 2.05, 17.19], [8.86, 1.02, 20.72], [7.09, 2.05, 22.52], [8.86, 1.02, 24.31], [7.09, 2.05, 27.79], [8.86, 1.02, 29.58], [7.09, 2.05, 31.37], [7.09, 4.09, 6.54], [5.31, 5.12, 8.33], [7.09, 4.09, 10.12], [5.32, 5.12, 13.6], [7.09, 4.09, 15.4], [5.32, 5.12, 17.19], [7.09, 4.09, 20.72], [5.32, 5.12, 22.52], [7.09, 4.09, 24.31], [5.31, 5.12, 27.79], [7.09, 4.09, 29.58], [5.32, 5.12, 31.37], [5.31, 7.17, 6.54], [3.54, 8.19, 8.33], [5.31, 7.16, 10.12], [3.55, 8.19, 13.6], [5.32, 7.17, 15.4], [3.55, 8.19, 17.19], [5.32, 7.17, 20.72], [3.55, 8.19, 22.52], [5.32, 7.17, 24.31], [3.54, 8.19, 27.79], [5.32, 7.16, 29.58], [3.54, 8.19, 31.37], [-0.08, 8.94, 45.22], [-1.48, 8.78, 45.22], [-0.08, 8.98, 41.7], [4.4, 0.9, 41.7], [-0.06, 9.06, 38.35], [-1.46, 8.9, 38.35], [-0.08, 8.99, 35.04], [4.4, 0.91, 35.03], [6.92, 3.61, 45.22], [5.52, 3.45, 45.22], [6.92, 3.65, 41.7], [6.08, 4.78, 41.7], [6.94, 3.73, 38.35], [5.54, 3.57, 38.35], [6.92, 3.66, 35.03], [6.08, 4.79, 35.03], [4.96, 2.15, 45.22], [3.56, 1.99, 45.22], [4.96, 2.19, 41.7], [4.12, 3.32, 41.7], [4.98, 2.27, 38.35], [3.58, 2.11, 38.35], [4.96, 2.2, 35.03], [4.12, 3.33, 35.03], [3.0, 0.7, 45.22], [1.6, 0.54, 45.22], [3.0, 0.74, 41.7], [2.16, 1.87, 41.7], [3.02, 0.82, 38.35], [1.62, 0.66, 38.35], [3.0, 0.75, 35.03], [2.16, 1.88, 35.03], [-2.04, 7.49, 45.22], [-3.44, 7.33, 45.22], [-2.03, 7.53, 41.7], [-2.87, 8.66, 41.7], [-2.01, 7.61, 38.35], [-3.41, 7.45, 38.35], [-2.04, 7.54, 35.03], [-2.88, 8.67, 35.03], [6.64, 6.03, 45.22], [5.24, 5.87, 45.22], [6.64, 6.07, 41.7], [5.8, 7.2, 41.7], [6.66, 6.15, 38.35], [5.26, 5.99, 38.35], [6.64, 6.08, 35.03], [5.8, 7.22, 35.03], [4.68, 4.58, 45.22], [3.28, 4.42, 45.22], [4.68, 4.62, 41.7], [3.84, 5.75, 41.7], [4.7, 4.7, 38.35], [3.3, 4.54, 38.35], [4.68, 4.63, 35.03], [3.84, 5.76, 35.03], [2.72, 3.12, 45.22], [1.32, 2.96, 45.22], [2.72, 3.16, 41.7], [1.88, 4.29, 41.7], [2.75, 3.24, 38.35], [1.34, 3.08, 38.35], [2.72, 3.18, 35.03], [1.88, 4.3, 35.03], [0.76, 1.67, 45.22], [-0.64, 1.51, 45.22], [0.76, 1.71, 41.7], [-0.08, 2.84, 41.7], [0.79, 1.79, 38.35], [-0.62, 1.63, 38.35], [0.76, 1.72, 35.03], [-0.08, 2.85, 35.03], [9.44, 0.22, 45.22], [8.04, 0.05, 45.22], [9.44, 0.25, 41.7], [8.6, 1.38, 41.7], [9.46, 0.33, 38.35], [8.06, 0.17, 38.35], [9.44, 0.26, 35.03], [8.6, 1.4, 35.03], [-4.28, 8.46, 45.22], [4.96, 8.3, 45.22], [-4.27, 8.5, 41.7], [0.2, 0.41, 41.7], [-4.25, 8.58, 38.35], [4.98, 8.42, 38.35], [-4.28, 8.51, 35.03], [0.2, 0.43, 35.03], [4.4, 7.0, 45.22], [3.0, 6.84, 45.22], [4.4, 7.04, 41.7], [3.56, 8.17, 41.7], [4.42, 7.12, 38.35], [3.02, 6.96, 38.35], [4.4, 7.05, 35.03], [3.56, 8.18, 35.04], [2.44, 5.55, 45.22], [1.04, 5.39, 45.22], [2.44, 5.59, 41.7], [1.6, 6.72, 41.7], [2.46, 5.67, 38.35], [1.06, 5.51, 38.35], [2.44, 5.6, 35.03], [1.6, 6.73, 35.03], [0.48, 4.09, 45.22], [-0.92, 3.93, 45.22], [0.48, 4.13, 41.7], [-0.36, 5.26, 41.7], [0.51, 4.21, 38.35], [-0.9, 4.05, 38.35], [0.48, 4.14, 35.03], [-0.36, 5.27, 35.03], [-1.48, 2.64, 45.22], [7.76, 2.48, 45.22], [-1.47, 2.68, 41.7], [8.32, 3.81, 41.7], [-1.45, 2.76, 38.35], [7.78, 2.6, 38.35], [-1.48, 2.69, 35.03], [8.32, 3.82, 35.04], [7.2, 1.18, 45.22], [5.8, 1.02, 45.22], [7.2, 1.22, 41.7], [6.36, 2.35, 41.7], [7.22, 1.3, 38.35], [5.82, 1.14, 38.35], [7.2, 1.24, 35.04], [6.36, 2.37, 35.03], [2.16, 7.97, 45.22], [0.76, 7.81, 45.22], [2.16, 8.01, 41.7], [1.32, 9.14, 41.7], [2.18, 8.09, 38.35], [0.78, 7.93, 38.35], [2.16, 8.02, 35.03], [1.32, 9.15, 35.04], [0.2, 6.52, 45.22], [-1.2, 6.36, 45.22], [0.2, 6.56, 41.7], [-0.64, 7.69, 41.7], [0.23, 6.64, 38.35], [-1.18, 6.48, 38.35], [0.2, 6.57, 35.03], [-0.64, 7.7, 35.04], [-1.76, 5.06, 45.22], [7.48, 4.9, 45.22], [-1.75, 5.1, 41.7], [-2.59, 6.23, 41.7], [-1.73, 5.18, 38.35], [7.5, 5.02, 38.35], [-1.76, 5.11, 35.04], [-2.6, 6.24, 35.04]], "largest_force_eV_per_A": 0.174}, "notes_on_the_results": {"warnings": ["C has few states at its Fermi level, which its faces, strain or doping can therefore move, and it's calculated without spin–orbit coupling. On this k-mesh its slab shows a gap of 0.30 eV, within which that level is unsure, and the standard errors allow half of it."]}, "run_times": ["structure search with the learned potential PET-MAD and D3 (260 atoms): 1,840 s on 16 vCPUs (AMD EPYC).", "r²SCAN+rVV10 potentials and edges of a bulk crystal in our DFT code (6 atoms): 4 s on 16 vCPUs (AMD EPYC).", "HSE06 band edges of a bulk crystal in our DFT code (6 atoms): 31 s on 16 vCPUs (Intel Xeon).", "r²SCAN+rVV10 relaxation of a slab in our DFT code, 3 runs (108 to 260 atoms): 68 to 1,235 s each on 16 vCPUs (AMD EPYC).", "r²SCAN+rVV10 single point of a slab in our DFT code (260 atoms): 550 s on 60 vCPUs (Intel Xeon).", "r²SCAN+rVV10 single point of a slab in our DFT code, 2 runs (108 to 152 atoms): 69 to 188 s each on 16 vCPUs (AMD EPYC)."]}